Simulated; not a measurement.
{"formula": "Zr2V2Ru", "space_group": "I4/mmm", "property": "orbital make-up of the electronic states", "method": {"name": "r²SCAN, with Löwdin's projections of the states", "program": "our DFT code", "known_error": "In our tests on 61 crystals, our DFT code and VASP agreed within 0.05 eV on a centre and 1 point on a share nine times in ten, but another choice of orbitals often changes a share by 10 to 60% of itself, and typically moves a centre by 0.1 eV, or by 0.3 for an early metal's d and 0.7 for a metal's p."}, "notes": ["Our DFT code projects the states on free atoms' orbitals, made orthogonal by Löwdin's method, and our own script averages over energy, so counts and shares are approximate.", "A shell's centre is the mean energy of the middle 80% of its filled states, over all its element's atoms, and its marks are the means around their 10% and 90% points. Its count includes its share of the bonds, so a formally empty shell has one too.", "Energies are from the Fermi level, and states are counted down to −12 eV, or −17 for Zr 4d and V 3d. A shell may have gaps between its marks, so its centre is a mean and needn't be a level. Weight in a distant band can pull a mark far out, and the centre too.", "Densities of states are of both spins, and are converged to about 5%, except beside narrow peaks and in dips. Those at the Fermi level are averaged over about 0.1 eV, so beside a steep edge they take in its tail.", "The rest of the states lies in shells that aren't named, such as most elements' outer s, or in no orbital, as between the atoms. Most metals' empty p shells aren't projected on, so their neighbours' counts and shares take in part of that weight.", "The remaining notes are on the crystal's structure and ground state.", "A non-collinear magnetic order, of which none was calculated, may be lower.", "r²SCAN can give a metal moments that are too large, or that the real one lacks, and can choose the wrong order.", "r²SCAN's large moments on V made several metals' volumes over 5% too large in our tests."], "caution": "The crystal's structure or ground state is in some doubt; see the notes after the results.", "structure": {"cell": {"a": 3.253, "c": 16.305}, "sites": [["Zr", "4e", 0, 0, 0.4003], ["V", "4e", 0, 0, 0.2099], ["Ru", "2a", 0, 0, 0]], "relaxed_in": "r²SCAN", "starting_structure": "a guess, made by putting other elements into a known structure and scaling its cell"}, "values": {"filled_shells": {"Zr 4d": {"electrons_per_atom": 3.1, "centre_eV": -2.23, "lower_mark_eV": -3.9, "upper_mark_eV": -0.6}, "V 3d": {"electrons_per_atom": 3.9, "centre_eV": -1.46, "lower_mark_eV": -2.7, "upper_mark_eV": -0.5}, "Ru 4d": {"electrons_per_atom": 7.4, "centre_eV": -2.66, "lower_mark_eV": -3.9, "upper_mark_eV": -1.3}}, "states_at_the_fermi_level_per_eV_per_atom": 0.66, "mean_states_per_eV_per_atom_in_ranges_from_the_fermi_level": {"−1.5 to 0 eV": 1.09, "−0.3 to 0 eV": 0.66, "0 to 0.3 eV": 0.89, "0 to 1.5 eV": 0.93}, "shares_at_the_fermi_level_percent": {"V 3d": 44, "Zr 4d": 32, "Ru 4d": 11, "the rest": 14}, "states_at_the_fermi_level_per_eV_per_atom_of_its_element": {"Zr 4d": 0.52, "V 3d": 0.71, "Ru 4d": 0.37}}, "ground_state": {"method": "r²SCAN", "program": "our DFT code", "energy_above_hull_meV_per_atom": 66, "magnetic_order": "antiferromagnetic"}, "notes_on_the_results": {"notes": ["Within 1.5 eV of the Fermi level the density of states, per eV and atom and averaged over about 0.1 eV, is highest (1.72) at the lower end of that range. Within 1.5 eV of the Fermi level it is lowest (0.58) at +0.40 eV.", "The remaining notes are on the crystal's structure and ground state.", "In its magnetic order, a distortion strains the crystal by up to 0.4% and shifts atoms by up to 0.03 Å, which is averaged out in the structure that is given."]}, "run_times": {"this_property": ["Our DFT code, r²SCAN single point with density of states (20 atoms, 256 k-points, 1,575-point k-mesh for the density of states, spin-polarised): 2.2 min on 16 vCPUs (AMD EPYC)."]}}